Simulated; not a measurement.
{"property": "local vibrational modes of a defect", "host": "diamond", "formula": "C", "defect": "Mg on a site of C paired with O on a site of C", "symbol": "Mg_C–O_C", "charge": "-1", "space_group_of_the_host": "Fd-3m", "series": ["Local modes of O on a site of C paired with another defect, in diamond", "Local modes of Mg_C–O_C in diamond, by charge", "Local modes of Mg_C–O_C(-1) across hosts"], "method": "Every value is calculated by DFT, and not measured, in the plane-wave PAW program VASP 6.6.1, and is in the meta-GGA r²SCAN unless it's under another method's name. The cell has 96 sites, on the lattice of r²SCAN in our DFT code, with one mean-value k-point, a cutoff of 500 eV and the PAW files C_GW_new, Mg and O_GW_new. Its charge has a uniform background, and its forces no correction for that. Each run began with a rough one in PBEsol, from neutral atoms, whose mismatch in charge can set off a BRMIX warning there. The form and spin that it starts from were the lowest at this charge in HSE06, in a search of many sites, shapes and spins in our DFT code, on an earlier build, in which this charge is stable for some Fermi levels. That leaves out states whose carrier spreads into the host's bands. Such a search misses a lower form in about 4% of cases. r²SCAN relaxed that start, and moved the light atom (O#1) by ±0.02 Å along three axes. The other force constants began as the perfect supercell's in r²SCAN, with guessed springs for new bonds. Those that a local mode needs were then calculated, by further moves along it, until at least 95% of it lay along calculated moves. That analysis is by our own code. To compare methods, the screened hybrid HSE06 and the GGAs PBEsol and RPBE were each set to relax the defect in that cell, and to move one light atom there along its stiffest axis. All keep that one lattice. Each method's own would change its values. There is no dispersion term, spin–orbit coupling, temperature or zero-point expansion of the lattice.", "lab_check": "For modes of heavier atoms, r²SCAN passed a check against 45 measured lines in semiconductors, with none in an oxide. It found no mode for one. Its harmonic values of the rest were 2.0% off on average and 9% at worst, and its changes between defects in one host were 8% off, with the right sign in 269 of the 270 that were over 3%. HSE06 was about 2% off, and PBEsol and RPBE 3 to 4% too low. Over both H and heavier atoms, 45 isotope shifts were 4.6% off. Most of the measured lines were read in abstracts, reviews and tables, and no mode in a gap of the host's bands was among them.", "known_error": "In 95 defects in oxides, nitrides and other crystals with wide gaps, a cell of about twice this size changed local modes by 0.5% on average and 2.6% at most, but for one that relaxed otherwise. A 2×2×2 k-mesh changed those of about 120 defects by 0.2% on average and 3% at most. Harder PAW files at 950 eV changed 115 defects' modes by 0.5% on average and 7% at most. Moving every atom changed three defects' by at most 0.2%. A mode near a band's edge can count as local in one cell and not in another, and one can be missed if it's weakly localised, above all in a gap, or if it lies mostly on a displaced neighbour. Under 1,000 cm⁻¹ HSE06's values, which come from its forces, are now and then rough. ", "definitions": "A local mode here lies outside the perfect crystal's phonon bands (over 1% above their top, or in a gap and 2.5% clear of them), and has at least 30% of its kinetic energy on the light atoms and their neighbours. The defect's other atoms may have modes of their own, which are given apart, and only where they were calculated and lie over 2% above the bands. The point group is that of the atoms within about 3 Å of the defect, to 0.05 Å. Modes that it makes degenerate are given as one, at their mean, since the cell's shape and its k-points can split them, and can lower the point group too. Wavenumbers are harmonic unless they're called anharmonic, and are for each element's commonest isotope. Whether a mode shows in infrared absorption or Raman scattering isn't calculated. A light atom's force constants and own wavenumbers are with every other atom held, along its three principal axes, and aren't lines of a spectrum. Its quartiles are those of the wavenumbers among which its kinetic energy along that axis is shared once all atoms move. Inside the host's bands these are rough, since they rest mostly on the perfect crystal's force constants, and are no sharp lines. A small v is a vacancy.", "structure_in_r²SCAN": {"shape": "One O lies 0.44 Å from a 4-fold site of C, with 2 C at 1.42 to 1.43 Å and 1 Mg at 1.74 Å. One Mg lies on a 4-fold site of C, with 1 O at 1.74 Å and 10 C at 1.83 to 2.56 Å. Those two atoms are 1.74 Å apart.", "point_group": "Cs", "atoms_Å": {"O#1": "0.000 0.000 0.000", "C#2": "-0.834 0.606 0.978", "C#3": "0.985 0.596 -0.848", "Mg#4": "0.832 -1.297 0.811", "C#5": "-0.966 -1.525 -0.978"}, "largest_force_left_eV/Å": 0.007}, "electrons_in_r²SCAN": {"net_spin_μB": 1, "moments_in_the_atoms'_spheres_μB": {"O#1": 0.08, "C#5": 0.5}, "least_gap_within_one_spin_at_the_k_point_eV": 1.47, "energies_of_other_net_spins_above_it_unrelaxed_eV": {"3 μB": 3.07}}, "top_of_the_host's_phonon_bands_in_r²SCAN": "1349 cm⁻¹, from the force constants of a perfect cell of 216 sites.", "local_modes": "In r²SCAN none was found about O#1, whose motion is shared among the host's own modes, or only weakly localised.", "light_atoms_in_r²SCAN": [{"atom": "O#1", "neighbours_Å": {"C#2": 1.421, "C#3": 1.43, "Mg#4": 1.741}, "principal_axes": [{"axis": "0.35 -0.92 0.20", "force_constant_eV/Å²": 47.1, "own_wavenumber_cm⁻¹": 895, "quartiles_cm⁻¹": [470, 970, 1090]}, {"axis": "-0.67 -0.09 0.74", "force_constant_eV/Å²": 37.3, "own_wavenumber_cm⁻¹": 796, "quartiles_cm⁻¹": [450, 740, 1020]}, {"axis": "0.66 0.39 0.64", "force_constant_eV/Å²": 19.5, "own_wavenumber_cm⁻¹": 576, "quartiles_cm⁻¹": [440, 450, 640]}]}], "own_wavenumber_of_O#1_along_its_stiffest_axis": {"by_method_cm⁻¹": {"r²SCAN": 895, "HSE06": 895, "PBEsol": 861, "RPBE": 869, "r²SCAN with harder PAW files at 950 eV": 895}, "methods'_range_as_%_of_their_mean": 3.9}, "bonds_by_method_Å": {"mean from O#1 to C#2 and C#3": {"r²SCAN": 1.426, "HSE06": 1.417, "PBEsol": 1.426, "RPBE": 1.432, "r²SCAN with harder PAW files at 950 eV": 1.425}}, "host_crystal": {"primitive_cell_Å": ["0.0000 1.7799 -1.7799", "-1.7799 -1.7799 0.0000", "0.0000 1.7799 1.7799"], "supercell_matrices": {"96 sites": [[2, 4, 4], [0, 4, 1], [-2, 0, 3]]}}, "run_times": ["r²SCAN relaxation, force constants and local modes, in VASP, in the small cell (96 atoms): 1,475 s on 16 vCPUs (Intel Xeon).", "HSE06 relaxation and displacements, in VASP, in the small cell (96 atoms): 1,149 s on 32 vCPUs (Intel Xeon).", "PBEsol relaxation and displacements, in VASP, in the small cell (96 atoms): 330 s on 16 vCPUs (AMD EPYC).", "RPBE relaxation and displacements, in VASP, in the small cell (96 atoms): 445 s on 16 vCPUs (AMD EPYC).", "r²SCAN relaxation and displacements, in VASP, in the small cell, with harder PAW files at 950 eV (96 atoms): 1,623 s on 16 vCPUs (Intel Xeon).", "r²SCAN single point at another spin, in VASP, in the small cell (96 atoms): 146 s on 16 vCPUs (AMD EPYC)."]}